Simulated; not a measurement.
{"material": "I4/mmm BaO₂(001) on R-3m SnSb₂Te₄(0001)", "family": "junctions of semiconductors and insulators", "design": {"substrate": "SnSb2Te4", "film": "BaO2", "fit": 1}, "method": "One abrupt interface between two stoichiometric slabs in vacuum, at 0 K, with the film strained to the substrate. Indices are on the axes of each space group's standard setting. Each crystal was relaxed beforehand in r²SCAN+rVV10 in VASP. The learned potential PET-MAD ranked its faces and endings, and with D3 chose the arrangement, and but for magnetic metals and some other magnets set the film's thinning and inner displacements and each slab's far face, which DFT holds as they are. r²SCAN+rVV10 in our DFT code (PAW, 480 eV, dipole correction) relaxed up to 6 Å on each side of the interface, and the same atoms of each slab alone, for up to three pairs of endings. The values are those of the pair with the highest work of separation less the cost of its two cuts, which is the potential's less what the bare slabs gain in DFT. Band edges are those of the unstrained bulk crystals in HSE06, plus any spin–orbit shift from r²SCAN in VASP, lined up by the atoms' potentials in each slab's middle, and followed to the interface along any field there.", "check_against_measurements": {"summary": "The valence offsets were compared with published measurements on 103 pairs, whatever face was measured, and the conduction offsets on 40, many of them derived from measured gaps. They were 0.91 and 0.93 eV off (root mean square). Half of the valence offsets were within 0.38 eV, but 19 missed by over 1 eV, and the worst by 3.9 eV. Sorted afterwards, those with a face that is said to be made neutral by a partly filled plane, or with a warning of a field, did no better than predicting no change, and those with a gap of over 6 eV were about 1.2 eV off. The work and the dipole are unchecked. About a fifth of the library was added after this comparison: most of its magnets, ordered alloys and semimetals, every crystal of over 24 atoms, and those with Pr, Nd or a noble gas.", "properties": {"valence offset": {"bar": "missed, with a mean error in a change of 0.92 eV, against a bar of 0.35 and 1.76 for predicting no change", "least_change_taken_as_resolved": "0.95 eV"}, "conduction offset": {"bar": "missed, with a mean error in a change of 0.70 eV, against a bar of 0.35 and 1.42 for predicting no change", "least_change_taken_as_resolved": "0.95 eV"}}}, "known_limit": "Our DFT code often warns that a k-mesh, which is shifted off Γ, lacks the crystal's symmetry. For 107 bulk crystals with that warning, the HSE06 gaps were within 0.1 eV of VASP's. Its effect on the slabs is untested.", "warnings": ["Spin–orbit coupling may close or invert SnSb₂Te₄'s gap, which these edges don't allow for, so they may be out by a few tenths of an eV.", "Nothing tests how far the two crystals would react in time, or whether this interface could be grown. Other faces, endings or oxygen contents can give very different values."], "substrate": {"formula": "SnSb2Te4", "space_group": "R-3m", "lattice_lengths_A": [4.333, 4.333, 42.31], "face": "(0001)", "cells_in_the_ending": 1, "outer_planes_before_relaxing": "Te, Sb at 1.7 Å", "on_the_relaxed_bare_face": "each element's outermost atom lies at a depth of 0.0 Å for Te, 1.7 Å for Sb and 5.5 Å for Sn", "hse06_gap_eV": 0.22, "r2scan_rvv10_gap_without_spin_orbit_coupling_eV": 0.43, "spin_orbit_coupling_included": true, "bare_ionisation_energy_eV": 4.78, "bare_electron_affinity_eV": 4.56}, "film": {"formula": "BaO2", "space_group": "I4/mmm", "lattice_lengths_A": [3.79, 3.79, 6.813], "face": "(001)", "cells_in_the_ending": 1, "outer_planes_before_relaxing": "O, Ba at 0.7 Å, O at 1.5 Å", "on_the_relaxed_bare_face": "each element's outermost atom lies at a depth of 0.0 Å for O and 0.8 Å for Ba", "note": "The lattice lengths are the unstrained crystal's, and the bare levels the strained film's.", "hse06_gap_eV": 3.86, "r2scan_rvv10_gap_without_spin_orbit_coupling_eV": 2.68, "spin_orbit_coupling_included": true, "bare_ionisation_energy_eV": 5.53, "bare_electron_affinity_eV": 1.68}, "fit": "8 cells of BaO₂(001) on 7 of SnSb₂Te₄(0001), with [010] along [10-10], in 113.8 Å² and 242 atoms; the film is strained by +0.0% and −1.0% in the plane and +0.5% along its normal", "values": {"valence_offset_eV": -1.0, "conduction_offset_eV": 2.64, "work_of_separation_J_per_m2": 0.34, "shortest_distance_across_A": 3.37, "interface_dipole_eV": -0.25, "alignment": "straddling (type I), with the lower conduction edge in SnSb₂Te₄ and the higher valence edge in SnSb₂Te₄"}, "standard_errors": {}, "definitions": {"valence_offset_eV": "The film's valence edge less the substrate's.", "conduction_offset_eV": "The film's conduction edge less the substrate's.", "work_of_separation_J_per_m2": "The energy to part the interface into two relaxed slabs, with the film still strained.", "shortest_distance_across_A": "The shortest distance between an atom of the substrate and one of the film.", "interface_dipole_eV": "How far joining raises the film's levels against the substrate's, from where a common vacuum level puts them."}, "search": ["the learned potential PET-MAD, with D3's dispersion, relaxed 32 placings, and has a work of separation of 0.34 J/m² for this one", "SnSb₂Te₄ ends, before relaxing and in one cell of its face, in Te, Sb at 1.7 Å", "BaO₂ ends, before relaxing and in one cell of its face, in O, Ba at 0.7 Å, O at 1.5 Å"], "other_endings": [], "bonding": "shortest distance across 3.37 Å (O–Te, the film's atom first); contacts within 1.17 times their covalent radii and 0.7 Å of both atoms' shortest: Ba–Te 6.2 per nm² at 3.66–3.97 Å", "structure": {"cell_A": [[0.0, 7.505, 0.0], [-15.165, -3.752, 0.0], [0.0, 0.0, 60.48]], "symbols": "Te Sb Te Sn Te Sb Te Te Sb Te Sn Te Sb Te Te Sb Te Sn Te Sb Te Te Sb Te Sn Te Sb Te Te Sb Te Sn Te Sb Te Te Sb Te Sn Te Sb Te Te Sb Te Sn Te Sb Te Te Sb Te Sn Te Sb Te Te Sb Te Sn Te Sb Te Te Sb Te Sn Te Sb Te Te Sb Te Sn Te Sb Te Te Sb Te Sn Te Sb Te Te Sb Te Sn Te Sb Te Te Sb Te Sn Te Sb Te O Ba O O Ba O O Ba O O Ba O O Ba O O Ba O O Ba O O Ba O O Ba O O Ba O O Ba O O Ba O O Ba O O Ba O O Ba O O Ba O O Ba O O Ba O O Ba O O Ba O O Ba O O Ba O O Ba O O Ba O O Ba O O Ba O O Ba O O Ba O O Ba O O Ba O O Ba O O Ba O O Ba O O Ba O O Ba O O Ba O O Ba O O Ba O O Ba O O Ba O O Ba O O Ba O O Ba O O Ba O O Ba O O Ba O O Ba O O Ba O", "substrate_atoms": 98, "positions_from_the_learned_potential_A": [[-10.83, 1.25, 6.95], [-12.99, 0.01, 8.62], [-13.0, 2.5, 10.6], [-10.83, 1.25, 12.47], [-13.0, 0.0, 14.36], [-13.0, 2.5, 16.33], [-10.83, 1.25, 17.99], [-13.0, 0.0, 21.06], [-13.0, 2.5, 22.72], [-10.83, 1.25, 24.7], [-13.0, 0.0, 26.58], [-13.0, 2.5, 28.47], [-10.86, 1.27, 30.42], [-10.86, 3.75, 32.08], [-6.5, 1.25, 6.95], [-8.66, 0.01, 8.62], [-8.67, 2.5, 10.6], [-6.5, 1.25, 12.47], [-8.67, 0.0, 14.36], [-8.67, 2.5, 16.33], [-6.5, 1.25, 17.99], [-8.67, 0.0, 21.06], [-8.67, 2.5, 22.72], [-6.5, 1.25, 24.7], [-8.67, 0.0, 26.58], [-8.67, 2.51, 28.45], [-6.51, 1.28, 30.43], [-6.51, 3.74, 32.1], [-8.66, 5.01, 6.95], [-10.83, 3.76, 8.62], [-10.83, -1.25, 10.6], [-8.67, 5.0, 12.47], [-10.83, 3.75, 14.36], [-10.83, -1.25, 16.33], [-8.67, 5.0, 17.99], [-10.83, 3.75, 21.06], [-10.83, -1.25, 22.72], [-8.67, 5.0, 24.7], [-10.83, 3.75, 26.58], [-10.83, -1.26, 28.47], [-8.65, 5.02, 30.41], [-8.66, 0.01, 32.06], [-2.16, 1.25, 6.95], [-4.33, 0.01, 8.62], [-4.33, 2.5, 10.6], [-2.17, 1.25, 12.47], [-4.33, 0.0, 14.36], [-4.33, 2.5, 16.33], [-2.17, 1.25, 17.99], [-4.33, 0.0, 21.06], [-4.33, 2.5, 22.72], [-2.17, 1.25, 24.7], [-4.33, 0.0, 26.58], [-4.33, 2.51, 28.45], [-2.15, 1.27, 30.43], [-2.16, 3.75, 32.1], [-4.33, 5.01, 6.95], [-6.5, 3.76, 8.62], [-6.5, -1.25, 10.6], [-4.33, 5.0, 12.47], [-6.5, 3.75, 14.36], [-6.5, -1.25, 16.33], [-4.33, 5.0, 17.99], [-6.5, 3.75, 21.06], [-6.5, -1.25, 22.72], [-4.33, 5.0, 24.7], [-6.5, 3.75, 26.58], [-6.5, -1.26, 28.48], [-4.34, 5.02, 30.4], [-4.34, 0.01, 32.06], [-13.0, -2.5, 6.95], [-15.16, -3.75, 8.62], [-0.0, 2.5, 10.6], [-13.0, -2.5, 12.47], [-15.17, -3.75, 14.36], [-0.0, 2.5, 16.33], [-13.0, -2.5, 17.99], [-15.17, -3.75, 21.06], [-15.17, -1.25, 22.72], [-13.0, -2.5, 24.7], [0.0, 0.0, 26.58], [-0.0, 2.51, 28.45], [-12.97, -2.49, 30.42], [-12.98, -0.0, 32.07], [-15.16, 1.25, 6.95], [-2.16, 3.76, 8.62], [-2.17, 6.26, 10.6], [-15.17, 1.25, 12.47], [-2.17, 3.75, 14.36], [-2.17, 6.25, 16.33], [-0.0, 5.0, 17.99], [-2.17, 3.75, 21.06], [-2.17, 6.25, 22.72], [-0.0, 5.0, 24.7], [-2.17, 3.75, 26.58], [-2.17, 6.24, 28.48], [-0.03, 5.02, 30.41], [-0.02, 0.01, 32.07], [-12.02, 0.06, 53.53], [-10.13, -1.82, 52.77], [-8.23, 3.82, 52.03], [-10.13, -1.8, 50.12], [-8.23, 3.82, 49.38], [-10.12, -1.8, 48.64], [-12.02, 0.07, 46.71], [-10.12, -1.8, 45.97], [-8.23, 3.83, 45.22], [-10.12, -1.8, 43.29], [-8.23, 3.83, 42.54], [-10.12, -1.8, 41.8], [-12.02, 0.07, 39.86], [-10.12, -1.81, 39.11], [-8.23, 3.83, 38.38], [-10.13, -1.81, 36.49], [-8.23, 3.81, 35.7], [-10.13, -1.81, 35.0], [-12.02, 3.82, 53.53], [-10.13, 1.94, 52.77], [-8.23, 0.07, 52.03], [-10.13, 1.95, 50.12], [-8.23, 0.07, 49.38], [-10.12, 1.95, 48.64], [-12.02, 3.83, 46.71], [-10.12, 1.95, 45.97], [-8.23, 0.07, 45.22], [-10.12, 1.95, 43.29], [-8.23, 0.07, 42.54], [-10.12, 1.95, 41.8], [-12.02, 3.83, 39.86], [-10.13, 1.94, 39.11], [-8.23, 0.07, 38.38], [-10.13, 1.95, 36.49], [-8.23, 0.06, 35.72], [-10.12, 1.94, 35.0], [-0.65, 3.82, 53.53], [-13.92, -1.82, 52.77], [-12.02, 3.82, 52.03], [-13.92, -1.8, 50.12], [-12.02, 3.82, 49.38], [-13.91, -1.8, 48.64], [-0.64, 3.83, 46.71], [-13.91, -1.8, 45.97], [-12.02, 3.83, 45.22], [-13.91, -1.8, 43.29], [-12.02, 3.83, 42.54], [-13.91, -1.8, 41.8], [-0.64, 3.83, 39.86], [-13.92, -1.81, 39.11], [-12.02, 3.83, 38.38], [-13.92, -1.81, 36.49], [-12.02, 3.81, 35.7], [-13.92, -1.81, 35.0], [-0.65, 0.06, 53.53], [-13.92, 1.94, 52.77], [-12.02, 0.07, 52.03], [-13.92, 1.95, 50.12], [-12.02, 0.07, 49.38], [-13.91, 1.95, 48.64], [-0.64, 0.07, 46.71], [-13.91, 1.95, 45.97], [-12.02, 0.07, 45.22], [-13.91, 1.95, 43.29], [-12.02, 0.07, 42.54], [-13.91, 1.95, 41.8], [-0.64, 0.07, 39.86], [-13.92, 1.94, 39.11], [-12.02, 0.07, 38.38], [-13.92, 1.94, 36.49], [-12.02, 0.06, 35.71], [-13.91, 1.94, 35.0], [-4.44, 3.82, 53.53], [-2.54, 1.94, 52.77], [-0.65, 0.07, 52.03], [-2.54, 1.95, 50.12], [-0.65, 0.07, 49.38], [-2.54, 1.95, 48.64], [-4.44, 3.83, 46.71], [-2.54, 1.95, 45.97], [-0.64, 0.07, 45.22], [-2.54, 1.95, 43.29], [-0.64, 0.07, 42.54], [-2.54, 1.95, 41.8], [-4.44, 3.83, 39.86], [-2.54, 1.94, 39.11], [-0.65, 0.07, 38.38], [-2.54, 1.95, 36.48], [-0.65, 0.06, 35.72], [-2.54, 1.94, 35.0], [-4.44, 0.06, 53.53], [-2.54, 5.69, 52.77], [-0.65, 3.82, 52.03], [-2.54, 5.7, 50.12], [-0.65, 3.82, 49.38], [-2.54, 5.7, 48.64], [-4.44, 0.07, 46.71], [-2.54, 5.7, 45.97], [-0.64, 3.83, 45.22], [-2.54, 5.7, 43.29], [-0.64, 3.83, 42.54], [-2.54, 5.7, 41.8], [-4.44, 0.07, 39.86], [-2.54, 5.69, 39.11], [-0.65, 3.83, 38.38], [-2.54, 5.69, 36.48], [-0.65, 3.81, 35.7], [-2.54, 5.7, 34.99], [-8.23, 3.82, 53.53], [-6.34, 1.94, 52.77], [-4.44, 0.07, 52.03], [-6.33, 1.95, 50.12], [-4.44, 0.07, 49.38], [-6.33, 1.95, 48.64], [-8.23, 3.83, 46.71], [-6.33, 1.95, 45.97], [-4.44, 0.07, 45.22], [-6.33, 1.95, 43.29], [-4.44, 0.07, 42.54], [-6.33, 1.95, 41.8], [-8.23, 3.83, 39.86], [-6.33, 1.94, 39.11], [-4.44, 0.07, 38.38], [-6.33, 1.95, 36.48], [-4.44, 0.06, 35.72], [-6.33, 1.94, 35.0], [-8.23, 0.06, 53.53], [-6.34, 5.69, 52.77], [-4.44, 3.82, 52.03], [-6.33, 5.7, 50.12], [-4.44, 3.82, 49.38], [-6.33, 5.7, 48.64], [-8.23, 0.07, 46.71], [-6.33, 5.7, 45.97], [-4.44, 3.83, 45.22], [-6.33, 5.7, 43.29], [-4.44, 3.83, 42.54], [-6.33, 5.7, 41.8], [-8.23, 0.07, 39.86], [-6.33, 5.69, 39.11], [-4.44, 3.83, 38.38], [-6.33, 5.69, 36.48], [-4.44, 3.81, 35.69], [-6.33, 5.69, 34.99]], "relaxed_positions_A": [[-10.83, 1.25, 6.95], [-12.99, 0.01, 8.62], [-13.0, 2.5, 10.6], [-10.83, 1.25, 12.47], [-13.0, 0.0, 14.36], [-13.0, 2.5, 16.33], [-10.83, 1.25, 17.99], [-13.0, 0.0, 21.06], [-13.0, 2.5, 22.72], [-10.83, 1.25, 24.7], [-13.0, 0.0, 26.58], [-13.0, 2.5, 28.47], [-10.86, 1.28, 30.45], [-10.83, 3.77, 32.11], [-6.5, 1.25, 6.95], [-8.66, 0.01, 8.62], [-8.67, 2.5, 10.6], [-6.5, 1.25, 12.47], [-8.67, 0.0, 14.36], [-8.67, 2.5, 16.33], [-6.5, 1.25, 17.99], [-8.67, 0.0, 21.06], [-8.67, 2.5, 22.72], [-6.5, 1.25, 24.7], [-8.67, 0.0, 26.58], [-8.67, 2.51, 28.46], [-6.51, 1.29, 30.46], [-6.5, 3.77, 32.12], [-8.66, 5.01, 6.95], [-10.83, 3.76, 8.62], [-10.83, -1.25, 10.6], [-8.67, 5.0, 12.47], [-10.83, 3.75, 14.36], [-10.83, -1.25, 16.33], [-8.67, 5.0, 17.99], [-10.83, 3.75, 21.06], [-10.83, -1.25, 22.72], [-8.67, 5.0, 24.7], [-10.83, 3.75, 26.58], [-10.83, -1.25, 28.47], [-8.64, 5.03, 30.44], [-8.67, 0.02, 32.08], [-2.16, 1.25, 6.95], [-4.33, 0.01, 8.62], [-4.33, 2.5, 10.6], [-2.17, 1.25, 12.47], [-4.33, 0.0, 14.36], [-4.33, 2.5, 16.33], [-2.17, 1.25, 17.99], [-4.33, 0.0, 21.06], [-4.33, 2.5, 22.72], [-2.17, 1.25, 24.7], [-4.33, 0.0, 26.58], [-4.33, 2.51, 28.46], [-2.15, 1.29, 30.46], [-2.17, 3.77, 32.12], [-4.33, 5.01, 6.95], [-6.5, 3.76, 8.62], [-6.5, -1.25, 10.6], [-4.33, 5.0, 12.47], [-6.5, 3.75, 14.36], [-6.5, -1.25, 16.33], [-4.33, 5.0, 17.99], [-6.5, 3.75, 21.06], [-6.5, -1.25, 22.72], [-4.33, 5.0, 24.7], [-6.5, 3.75, 26.58], [-6.5, -1.25, 28.48], [-4.34, 5.03, 30.43], [-4.33, 0.02, 32.07], [-13.0, -2.5, 6.95], [-15.16, -3.75, 8.62], [-0.0, 2.5, 10.6], [-13.0, -2.5, 12.47], [-15.17, -3.75, 14.36], [0.0, 2.5, 16.33], [-13.0, -2.5, 17.99], [-15.17, -3.75, 21.06], [-15.17, -1.25, 22.72], [-13.0, -2.5, 24.7], [0.0, 0.0, 26.58], [-0.0, 2.5, 28.46], [-12.97, -2.47, 30.45], [-13.0, 0.02, 32.1], [-15.16, 1.25, 6.95], [-2.16, 3.76, 8.62], [-2.17, 6.26, 10.6], [-15.17, 1.25, 12.47], [-2.17, 3.75, 14.36], [-2.17, 6.25, 16.33], [0.0, 5.0, 17.99], [-2.17, 3.75, 21.06], [-2.17, 6.25, 22.72], [0.0, 5.0, 24.7], [-2.17, 3.75, 26.58], [-2.17, 6.25, 28.48], [-0.03, 5.03, 30.44], [0.0, 0.02, 32.09], [-12.02, 0.05, 53.5], [-10.13, -1.83, 52.75], [-8.23, 3.81, 52.01], [-10.13, -1.81, 50.1], [-8.23, 3.81, 49.36], [-10.13, -1.81, 48.62], [-12.02, 0.06, 46.69], [-10.13, -1.81, 45.94], [-8.23, 3.82, 45.2], [-10.13, -1.81, 43.26], [-8.23, 3.82, 42.52], [-10.13, -1.81, 41.77], [-12.02, 0.06, 39.84], [-10.13, -1.81, 39.1], [-8.23, 3.82, 38.36], [-10.13, -1.82, 36.42], [-8.23, 3.81, 35.69], [-10.12, -1.81, 34.94], [-12.02, 3.81, 53.5], [-10.13, 1.93, 52.75], [-8.23, 0.06, 52.01], [-10.13, 1.94, 50.1], [-8.23, 0.06, 49.36], [-10.13, 1.94, 48.62], [-12.02, 3.82, 46.69], [-10.13, 1.94, 45.94], [-8.23, 0.06, 45.2], [-10.13, 1.94, 43.26], [-8.23, 0.06, 42.52], [-10.13, 1.94, 41.77], [-12.02, 3.82, 39.84], [-10.13, 1.94, 39.1], [-8.23, 0.06, 38.36], [-10.12, 1.94, 36.43], [-8.23, 0.06, 35.73], [-10.13, 1.94, 34.94], [-0.65, 3.81, 53.5], [-13.92, -1.83, 52.75], [-12.03, 3.81, 52.01], [-13.92, -1.81, 50.1], [-12.03, 3.81, 49.36], [-13.92, -1.81, 48.62], [-0.65, 3.82, 46.69], [-13.92, -1.81, 45.94], [-12.02, 3.82, 45.2], [-13.92, -1.81, 43.26], [-12.02, 3.82, 42.52], [-13.92, -1.81, 41.77], [-0.65, 3.82, 39.84], [-13.92, -1.81, 39.1], [-12.02, 3.82, 38.36], [-13.92, -1.81, 36.43], [-12.03, 3.81, 35.7], [-13.92, -1.82, 34.94], [-0.65, 0.05, 53.5], [-13.92, 1.93, 52.75], [-12.03, 0.06, 52.01], [-13.92, 1.94, 50.1], [-12.03, 0.06, 49.36], [-13.92, 1.94, 48.62], [-0.65, 0.06, 46.69], [-13.92, 1.94, 45.94], [-12.02, 0.06, 45.2], [-13.92, 1.94, 43.26], [-12.02, 0.06, 42.52], [-13.92, 1.94, 41.77], [-0.65, 0.06, 39.84], [-13.92, 1.94, 39.1], [-12.02, 0.06, 38.36], [-13.92, 1.94, 36.42], [-12.01, 0.06, 35.71], [-13.92, 1.94, 34.94], [-4.44, 3.81, 53.5], [-2.55, 1.93, 52.75], [-0.65, 0.06, 52.01], [-2.55, 1.94, 50.1], [-0.65, 0.06, 49.36], [-2.54, 1.94, 48.62], [-4.44, 3.82, 46.69], [-2.54, 1.94, 45.94], [-0.65, 0.06, 45.2], [-2.54, 1.94, 43.26], [-0.65, 0.06, 42.52], [-2.54, 1.94, 41.77], [-4.44, 3.82, 39.84], [-2.54, 1.94, 39.1], [-0.65, 0.06, 38.36], [-2.54, 1.94, 36.43], [-0.65, 0.06, 35.72], [-2.54, 1.94, 34.94], [-4.44, 0.05, 53.5], [-2.55, 5.68, 52.75], [-0.65, 3.81, 52.01], [-2.55, 5.69, 50.1], [-0.65, 3.81, 49.36], [-2.54, 5.69, 48.62], [-4.44, 0.06, 46.69], [-2.54, 5.69, 45.94], [-0.65, 3.82, 45.2], [-2.54, 5.69, 43.26], [-0.65, 3.82, 42.52], [-2.54, 5.69, 41.77], [-4.44, 0.06, 39.84], [-2.54, 5.69, 39.1], [-0.65, 3.82, 38.36], [-2.54, 5.69, 36.43], [-0.64, 3.81, 35.69], [-2.54, 5.69, 34.94], [-8.23, 3.81, 53.5], [-6.34, 1.93, 52.75], [-4.44, 0.06, 52.01], [-6.34, 1.94, 50.1], [-4.44, 0.06, 49.36], [-6.33, 1.94, 48.62], [-8.23, 3.82, 46.69], [-6.33, 1.94, 45.94], [-4.44, 0.06, 45.2], [-6.33, 1.94, 43.26], [-4.44, 0.06, 42.52], [-6.33, 1.94, 41.77], [-8.23, 3.82, 39.84], [-6.33, 1.94, 39.1], [-4.44, 0.06, 38.36], [-6.33, 1.94, 36.43], [-4.44, 0.06, 35.73], [-6.33, 1.94, 34.94], [-8.23, 0.05, 53.5], [-6.34, 5.68, 52.75], [-4.44, 3.81, 52.01], [-6.34, 5.69, 50.1], [-4.44, 3.81, 49.36], [-6.33, 5.69, 48.62], [-8.23, 0.06, 46.69], [-6.33, 5.69, 45.94], [-4.44, 3.82, 45.2], [-6.33, 5.69, 43.26], [-4.44, 3.82, 42.52], [-6.33, 5.69, 41.77], [-8.23, 0.06, 39.84], [-6.33, 5.69, 39.1], [-4.44, 3.82, 38.36], [-6.33, 5.69, 36.43], [-4.44, 3.81, 35.69], [-6.33, 5.69, 34.94]], "largest_force_eV_per_A": 0.017}, "run_times": ["structure search with the learned potential PET-MAD and D3 (242 atoms): 463 s on 16 vCPUs (AMD EPYC).", "r²SCAN+rVV10 potentials and edges of a bulk crystal in our DFT code, 2 runs (3 to 7 atoms): 4 to 6 s each on 16 vCPUs (AMD EPYC, Intel Xeon).", "HSE06 band edges of a bulk crystal in our DFT code, 2 runs (3 to 7 atoms): 8 to 11 s each on 16 vCPUs (AMD EPYC).", "r²SCAN+rVV10 relaxation of a slab in our DFT code, 3 runs (98 to 242 atoms): 216 to 2,155 s each on 16 vCPUs (Intel Xeon).", "r²SCAN+rVV10 single point of a slab in our DFT code (242 atoms): 462 s on 60 vCPUs (Intel Xeon).", "r²SCAN+rVV10 single point of a slab in our DFT code, 2 runs (98 to 144 atoms): 232 to 350 s each on 16 vCPUs (Intel Xeon)."]}